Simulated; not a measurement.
{"formula": "Ba2HfF8", "space_group": "Pnma", "property": "Bader charges", "method": {"name": "r²SCAN, with Bader's analysis of the density", "program": "our DFT code", "known_error": "In our tests on over 100 crystals, our DFT code's and VASP's mean charges of an element differed by 0.01 e in the median, and by about 0.3 e at most, in perchlorates, where our DFT code's match a calculation with all the electrons."}, "notes": ["A Bader charge is not an oxidation state: in a salt it's usually smaller, and in an alloy it also counts how the atoms share the space.", "Our own script averages the atoms' charges, and gives any maximum of the density on a bond between two like atoms of a non-metal or metalloid to those atoms.", "The values leave out spin–orbit coupling.", "The remaining notes are on the crystal's structure and ground state.", "The gap of a halide in r²SCAN is typically 25 to 35% too narrow, by our tests."], "structure": {"cell": {"a": 9.692, "b": 5.6, "c": 11.897}, "sites": [["Ba", "4c", 0.0542, 0.25, 0.1603], ["Ba", "4c", 0.1387, 0.25, 0.5587], ["Hf", "4c", 0.2578, 0.25, 0.8588], ["F", "4c", 0.3528, 0.25, 0.0249], ["F", "4c", 0.3642, 0.25, 0.6929], ["F", "8d", 0.0932, 0.0111, 0.3628], ["F", "8d", 0.1435, 0.0168, 0.9619], ["F", "8d", 0.1573, 0.0119, 0.7547]], "relaxed_in": "r²SCAN", "starting_structure": "a guess, made by putting other elements into another crystal's structure, and relaxing or resizing it with learned potentials"}, "values": {"mean_charges_e": {"Ba": 1.76, "Hf": 2.9, "F": -0.8}, "mean_basin_volumes_Å3": {"Ba": 22.8, "Hf": 9.2, "F": 13.3}}, "ground_state": {"method": "r²SCAN", "program": "our DFT code", "energy_above_hull_meV_per_atom": 0, "magnetic_order": "none"}, "run_times": {"this_property": ["Our DFT code, r²SCAN single point with Bader charges (44 atoms, 60 k-points): 31 s on 16 vCPUs (AMD EPYC)."]}}